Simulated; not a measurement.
{"series": "Paramagnetic pairs with an interstitial N in monoclinic HfO₂, at the charge +1", "what_changes": "its partner (a small v is a vacancy)", "about": "These values are gathered from the members' own records, and the series may have further members that aren't given here. A pair of members is compared in the methods that have both. The methods disagree on it if two put it in opposite orders, each by more than any stated margin, and it's otherwise too close to tell if one is within that margin. Signs are counted likewise. A percentage is null where the mean size is within the margin. Agreement between methods doesn't show that they're right.", "quantities": [{"quantity": "the principal hyperfine coupling of ¹⁷⁷Hf, for the shell and along the axis where it's largest in HSE06, in MHz", "methods_and_checks": ["These are calculated by DFT in VASP, in HSE06, a dielectric-dependent PBE0, r²SCAN and PBEsol, all at HSE06's static structure, with no spin–orbit coupling. Even in the hybrids, a small isotropic part can be off by tens of per cent or more for that reason, as each record's tests on radicals show. Each cell has one k-point. For the same spin density a coupling goes as 1/S. Against measured couplings, HSE06's median error in size was 7% for nuclei other than transition-metal guests' own, which passed our check, and 39% for those, which missed it: d³ and d⁵ ions were too small, and the d⁷ and d⁸ ions of Co, Ni and Cu too large."], "members": [{"member": "F_O, S = 1/2", "note": "on site 2 of O's 2 kinds (3 Hf at a mean 2.08 Å in the crystal); never the lowest charge", "HSE06": -13.7, "DD-PBE0": -13.5, "r²SCAN": -15.1, "PBEsol": -12.3}, {"member": "H_i, S = 1/2", "note": "never the lowest charge", "HSE06": 17.1, "DD-PBE0": 17.7, "r²SCAN": 18.6, "PBEsol": 22.7}, {"member": "N_i, S = 1/2", "note": "never the lowest charge", "HSE06": 47.8, "DD-PBE0": 47.5, "r²SCAN": 42.1, "PBEsol": 41.8}, {"member": "Nb_Hf, S = 1/2", "note": "never the lowest charge", "HSE06": 10.4, "DD-PBE0": 10.6, "r²SCAN": 8.39, "PBEsol": 12.2}, {"member": "Ta_Hf, S = 1/2", "note": "never the lowest charge", "HSE06": 9.42, "DD-PBE0": 9.73, "r²SCAN": 7.43, "PBEsol": 11.5}], "agreement": {"margin": 1.0, "all methods": {"on_each_member's_sign": {"agree": 5, "disagree": 0}, "on_each_pair's_order": {"agree": 9, "disagree": 0, "too_close_to_tell": 1}}, "DD-PBE0 against HSE06": {"on_each_member's_sign": {"agree": 5, "disagree": 0}, "on_each_pair's_order": {"agree": 9, "disagree": 0, "too_close_to_tell": 1}, "mean_difference": 0.202, "mean_absolute_difference_as_percent_of_the_mean_size": 1.6, "mean_absolute_difference_in_changes_between_members_as_percent_of_their_mean_size": 1.5}, "r²SCAN against HSE06": {"on_each_member's_sign": {"agree": 5, "disagree": 0}, "on_each_pair's_order": {"agree": 9, "disagree": 0, "too_close_to_tell": 1}, "mean_difference": -1.92, "mean_absolute_difference_as_percent_of_the_mean_size": 12.8, "mean_absolute_difference_in_changes_between_members_as_percent_of_their_mean_size": 11.5}, "PBEsol against HSE06": {"on_each_member's_sign": {"agree": 5, "disagree": 0}, "on_each_pair's_order": {"agree": 9, "disagree": 0, "too_close_to_tell": 1}, "mean_difference": 0.976, "mean_absolute_difference_as_percent_of_the_mean_size": 17.2, "mean_absolute_difference_in_changes_between_members_as_percent_of_their_mean_size": 18.3}}}, {"quantity": "the principal hyperfine coupling of ¹⁷O, for the shell and along the axis where it's largest in HSE06, in MHz", "methods_and_checks": ["These are calculated by DFT in VASP, in HSE06, a dielectric-dependent PBE0, r²SCAN and PBEsol, all at HSE06's static structure, with no spin–orbit coupling. Even in the hybrids, a small isotropic part can be off by tens of per cent or more for that reason, as each record's tests on radicals show. Each cell has one k-point. For the same spin density a coupling goes as 1/S. Against measured couplings, HSE06's median error in size was 7% for nuclei other than transition-metal guests' own, which passed our check, and 39% for those, which missed it: d³ and d⁵ ions were too small, and the d⁷ and d⁸ ions of Co, Ni and Cu too large."], "members": [{"member": "F_O, S = 1/2", "note": "on site 2 of O's 2 kinds (3 Hf at a mean 2.08 Å in the crystal); never the lowest charge", "HSE06": -86.7, "DD-PBE0": -85.4, "r²SCAN": -95.8, "PBEsol": -76.5}, {"member": "H_i, S = 1/2", "note": "never the lowest charge", "HSE06": -86.7, "DD-PBE0": -85.2, "r²SCAN": -93.7, "PBEsol": -72.9}, {"member": "N_i, S = 1/2", "note": "never the lowest charge", "HSE06": -54.4, "DD-PBE0": -53.8, "r²SCAN": -62.9, "PBEsol": -48.9}, {"member": "Nb_Hf, S = 1/2", "note": "never the lowest charge", "HSE06": -156.0, "DD-PBE0": -153.0, "r²SCAN": -167.0, "PBEsol": -129.0}, {"member": "Ta_Hf, S = 1/2", "note": "never the lowest charge", "HSE06": -158.0, "DD-PBE0": -155.0, "r²SCAN": -169.0, "PBEsol": -131.0}], "agreement": {"margin": 1.0, "all methods": {"on_each_member's_sign": {"agree": 5, "disagree": 0}, "on_each_pair's_order": {"agree": 9, "disagree": 0, "too_close_to_tell": 1}}, "DD-PBE0 against HSE06": {"on_each_member's_sign": {"agree": 5, "disagree": 0}, "on_each_pair's_order": {"agree": 9, "disagree": 0, "too_close_to_tell": 1}, "mean_difference": 1.88, "mean_absolute_difference_as_percent_of_the_mean_size": 1.7, "mean_absolute_difference_in_changes_between_members_as_percent_of_their_mean_size": 2.4}, "r²SCAN against HSE06": {"on_each_member's_sign": {"agree": 5, "disagree": 0}, "on_each_pair's_order": {"agree": 9, "disagree": 0, "too_close_to_tell": 1}, "mean_difference": -9.32, "mean_absolute_difference_as_percent_of_the_mean_size": 8.6, "mean_absolute_difference_in_changes_between_members_as_percent_of_their_mean_size": 3.8}, "PBEsol against HSE06": {"on_each_member's_sign": {"agree": 5, "disagree": 0}, "on_each_pair's_order": {"agree": 9, "disagree": 0, "too_close_to_tell": 1}, "mean_difference": 16.7, "mean_absolute_difference_as_percent_of_the_mean_size": 15.4, "mean_absolute_difference_in_changes_between_members_as_percent_of_their_mean_size": 21.6}}}]}